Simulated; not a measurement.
{"series": "Pairs of Ge on a site of Al with a defect on a site of Al in α-Al2O3, at the charge -1", "what_changes": "the partner", "about": "These values are gathered from the members' own records, and the series may have further members that aren't given here. A pair of members is compared in the methods that have both. The methods disagree on it if two put it in opposite orders, each by more than any stated margin, and it's otherwise too close to tell if one is within that margin. Signs are counted likewise. A percentage is null where the mean size is within the margin. Agreement between methods doesn't show that they're right.", "quantities": [{"quantity": "the relaxation volume with the Fermi level tied to the valence band's edge, in Å³", "methods_and_checks": ["Plane-wave PAW DFT, from supercells' stresses, with each method on its own lattice. Against measurements, and as a share of their mean size, HSE06 missed the volumes of 12 dopants in Si, Ge, GaAs and diamond by 20% on average, the pressure shifts of 16 levels in Si, Ge, GaAs and InP by 19%, and the traceless dipoles of 6 defects in Si and diamond by 26%, with every clear sign right. Most of those levels' shifts are largely the band's own. No other host was checked, and so no oxide or nitride."], "members": [{"member": "Hf on a site of Al", "HSE06": 23.4, "DD-r²SCAN": 23.0, "r²SCAN": 23.3}, {"member": "La on a site of Al", "HSE06": 28.9, "DD-r²SCAN": 28.7, "r²SCAN": 29.2}, {"member": "Y on a site of Al", "HSE06": 24.5, "DD-r²SCAN": 24.0, "r²SCAN": 24.5}, {"member": "Zr on a site of Al", "HSE06": 23.8, "DD-r²SCAN": 23.5, "r²SCAN": 24.0}, {"member": "a vacancy of Al", "HSE06": 4.3, "DD-r²SCAN": 4.0, "r²SCAN": 3.7}], "agreement": {"margin": 0.7, "all methods": {"on_each_member's_sign": {"agree": 5, "disagree": 0}, "on_each_pair's_order": {"agree": 8, "disagree": 0, "too_close_to_tell": 2}}, "DD-r²SCAN against HSE06": {"on_each_member's_sign": {"agree": 5, "disagree": 0}, "on_each_pair's_order": {"agree": 8, "disagree": 0, "too_close_to_tell": 2}, "mean_difference": -0.34, "mean_absolute_difference_as_percent_of_the_mean_size": 1.6, "mean_absolute_difference_in_changes_between_members_as_percent_of_their_mean_size": 1.4}, "r²SCAN against HSE06": {"on_each_member's_sign": {"agree": 5, "disagree": 0}, "on_each_pair's_order": {"agree": 8, "disagree": 0, "too_close_to_tell": 2}, "mean_difference": -0.04, "mean_absolute_difference_as_percent_of_the_mean_size": 1.1, "mean_absolute_difference_in_changes_between_members_as_percent_of_their_mean_size": 4.2}}}]}